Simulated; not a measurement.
{"series": "Pd clusters on bare β-Mo₂N(001)", "what_changes": "the number of atoms", "about": "These values are gathered from the members' own records, and the series may have further members that aren't given here. A pair of members is compared in the methods that have both. The methods disagree on it if two put it in opposite orders, each by more than any stated margin, and it's otherwise too close to tell if one is within that margin. Signs are counted likewise. A percentage is null where the mean size is within the margin. Agreement between methods doesn't show that they're right.", "quantities": [{"quantity": "binding of the last atom, against a lone adatom, in eV", "methods_and_checks": ["Slab DFT in our DFT code, on the lowest flat and heaped clusters that a search with learned potentials and DFT found. Each semilocal method relaxed those, and any hybrid's or VASP's values are single points. A positive binding is a gain. One that breaks or much stretches a bond of the slab counts as reacted, and is used only where no other was found, or where most clusters react. A cluster is heaped if an atom sits on top of others, or stands over 1.2 Å above one and clearly further from the slab, so an upright one counts. Any other is called flat, and can be tilted, puckered or even three-dimensional. Either may be a saddle. This method missed our own marks against measurements. In r²SCAN+rVV10, dimers' binding on metals had a median error of 47% (0.09 eV; always guessing the measured median gives 34%), too strong in 6 of 14, with the right sign in 10 of 11 changes over 0.1 eV. Lone atoms' binding, nearly all on metals, had a median error of 26% (0.53 eV; always guessing the measured median gives 15%), too strong in 21 of 26, with the right sign in 48 of 62 changes over 0.1 eV. Whether the flat cluster of six is the lower gave the observed wetting in 50 of 59 pairs, and wrongly said 'wets' in 9 and 'does not wet' in 0, while guessing that metals alone are wetted gets 50. No nitride, silica or passivated face was among these. The search can miss a form's lowest cluster, and the slab, its mesh or a sheet's cell can be too small. A search of twice the effort from another seed, on 25 random pairs whose surface mostly stays intact, ended over 0.1 eV lower for 8 of 129 structures and as much higher for 1 (by at most 1.2 eV, or 11% of that one's binding against free atoms). It found 6 forms that the first hadn't, and missed 3. With a denser mesh (and a metal one layer thicker) or a wider sheet, the binding per atom of 12 clusters of four against free atoms moved by at most 0.09 eV (2%). Heaped less flat moved by at most 0.11 eV (10% of its mean size), but for one case whose new search missed the lowest heap, by 2.0 eV."], "members": [{"member": "2 atoms", "note": "A reacted structure lies 0.3 eV lower in PBEsol. Its own record lists doubts.", "PBEsol": -0.92}, {"member": "3 atoms", "note": "Its own record lists doubts.", "PBEsol": 0.34}, {"member": "4 atoms", "note": "Its own record lists doubts.", "PBEsol": 0.32, "r²SCAN+rVV10": 0.39, "RPBE": 0.24}, {"member": "5 atoms", "note": "Its own record lists doubts.", "PBEsol": 0.44, "r²SCAN+rVV10": 0.52, "RPBE": 0.32}, {"member": "6 atoms", "note": "Its own record lists doubts.", "PBEsol": -0.68, "r²SCAN+rVV10": -0.64, "RPBE": -0.83}], "agreement": {"margin": 0.05, "all methods": {"on_each_member's_sign": {"agree": 3, "disagree": 0}, "on_each_pair's_order": {"agree": 3, "disagree": 0}}, "r²SCAN+rVV10 against PBEsol": {"on_each_member's_sign": {"agree": 3, "disagree": 0}, "on_each_pair's_order": {"agree": 3, "disagree": 0}, "mean_difference": 0.0633, "mean_absolute_difference_as_percent_of_the_mean_size": 13.2, "mean_absolute_difference_in_changes_between_members_as_percent_of_their_mean_size": 3.6}, "RPBE against PBEsol": {"on_each_member's_sign": {"agree": 3, "disagree": 0}, "on_each_pair's_order": {"agree": 3, "disagree": 0}, "mean_difference": -0.117, "mean_absolute_difference_as_percent_of_the_mean_size": 24.3, "mean_absolute_difference_in_changes_between_members_as_percent_of_their_mean_size": 6.2}}}, {"quantity": "energy per atom over the bulk metal, in eV", "methods_and_checks": ["Slab DFT in our DFT code, on the lowest flat and heaped clusters that a search with learned potentials and DFT found. Each semilocal method relaxed those, and any hybrid's or VASP's values are single points. A positive binding is a gain. One that breaks or much stretches a bond of the slab counts as reacted, and is used only where no other was found, or where most clusters react. A cluster is heaped if an atom sits on top of others, or stands over 1.2 Å above one and clearly further from the slab, so an upright one counts. Any other is called flat, and can be tilted, puckered or even three-dimensional. Either may be a saddle. This method missed our own marks against measurements. In r²SCAN+rVV10, dimers' binding on metals had a median error of 47% (0.09 eV; always guessing the measured median gives 34%), too strong in 6 of 14, with the right sign in 10 of 11 changes over 0.1 eV. Lone atoms' binding, nearly all on metals, had a median error of 26% (0.53 eV; always guessing the measured median gives 15%), too strong in 21 of 26, with the right sign in 48 of 62 changes over 0.1 eV. Whether the flat cluster of six is the lower gave the observed wetting in 50 of 59 pairs, and wrongly said 'wets' in 9 and 'does not wet' in 0, while guessing that metals alone are wetted gets 50. No nitride, silica or passivated face was among these. The search can miss a form's lowest cluster, and the slab, its mesh or a sheet's cell can be too small. A search of twice the effort from another seed, on 25 random pairs whose surface mostly stays intact, ended over 0.1 eV lower for 8 of 129 structures and as much higher for 1 (by at most 1.2 eV, or 11% of that one's binding against free atoms). It found 6 forms that the first hadn't, and missed 3. With a denser mesh (and a metal one layer thicker) or a wider sheet, the binding per atom of 12 clusters of four against free atoms moved by at most 0.09 eV (2%). Heaped less flat moved by at most 0.11 eV (10% of its mean size), but for one case whose new search missed the lowest heap, by 2.0 eV."], "members": [{"member": "2 atoms", "note": "A reacted structure lies 0.3 eV lower in PBEsol. Its own record lists doubts.", "PBEsol": 0.44}, {"member": "3 atoms", "note": "Its own record lists doubts.", "PBEsol": 0.17, "r²SCAN+rVV10": 0.22, "RPBE": 0.01}, {"member": "4 atoms", "note": "Its own record lists doubts.", "PBEsol": 0.04, "r²SCAN+rVV10": 0.08, "RPBE": -0.11}, {"member": "5 atoms", "note": "Its own record lists doubts.", "PBEsol": -0.06, "r²SCAN+rVV10": -0.03, "RPBE": -0.2}, {"member": "6 atoms", "note": "Its own record lists doubts.", "PBEsol": 0.06, "r²SCAN+rVV10": 0.09, "RPBE": -0.07}], "agreement": {"margin": 0.04, "all methods": {"on_each_member's_sign": {"agree": 0, "disagree": 2, "too_close_to_tell": 2}, "on_each_pair's_order": {"agree": 5, "disagree": 0, "too_close_to_tell": 1}}, "r²SCAN+rVV10 against PBEsol": {"on_each_member's_sign": {"agree": 2, "disagree": 0, "too_close_to_tell": 2}, "on_each_pair's_order": {"agree": 5, "disagree": 0, "too_close_to_tell": 1}, "mean_difference": 0.0375, "mean_absolute_difference_as_percent_of_the_mean_size": 45.5, "mean_absolute_difference_in_changes_between_members_as_percent_of_their_mean_size": 9.9}, "RPBE against PBEsol": {"on_each_member's_sign": {"agree": 1, "disagree": 1, "too_close_to_tell": 2}, "on_each_pair's_order": {"agree": 5, "disagree": 0, "too_close_to_tell": 1}, "mean_difference": -0.145, "mean_absolute_difference_as_percent_of_the_mean_size": 175.8, "mean_absolute_difference_in_changes_between_members_as_percent_of_their_mean_size": 14.1}}}, {"quantity": "heaped less flat, for the whole cluster (positive if flat is lower), in eV", "methods_and_checks": ["Slab DFT in our DFT code, on the lowest flat and heaped clusters that a search with learned potentials and DFT found. Each semilocal method relaxed those, and any hybrid's or VASP's values are single points. A positive binding is a gain. One that breaks or much stretches a bond of the slab counts as reacted, and is used only where no other was found, or where most clusters react. A cluster is heaped if an atom sits on top of others, or stands over 1.2 Å above one and clearly further from the slab, so an upright one counts. Any other is called flat, and can be tilted, puckered or even three-dimensional. Either may be a saddle. This method missed our own marks against measurements. In r²SCAN+rVV10, dimers' binding on metals had a median error of 47% (0.09 eV; always guessing the measured median gives 34%), too strong in 6 of 14, with the right sign in 10 of 11 changes over 0.1 eV. Lone atoms' binding, nearly all on metals, had a median error of 26% (0.53 eV; always guessing the measured median gives 15%), too strong in 21 of 26, with the right sign in 48 of 62 changes over 0.1 eV. Whether the flat cluster of six is the lower gave the observed wetting in 50 of 59 pairs, and wrongly said 'wets' in 9 and 'does not wet' in 0, while guessing that metals alone are wetted gets 50. No nitride, silica or passivated face was among these. The search can miss a form's lowest cluster, and the slab, its mesh or a sheet's cell can be too small. A search of twice the effort from another seed, on 25 random pairs whose surface mostly stays intact, ended over 0.1 eV lower for 8 of 129 structures and as much higher for 1 (by at most 1.2 eV, or 11% of that one's binding against free atoms). It found 6 forms that the first hadn't, and missed 3. With a denser mesh (and a metal one layer thicker) or a wider sheet, the binding per atom of 12 clusters of four against free atoms moved by at most 0.09 eV (2%). Heaped less flat moved by at most 0.11 eV (10% of its mean size), but for one case whose new search missed the lowest heap, by 2.0 eV."], "members": [{"member": "4 atoms", "note": "Its own record lists doubts.", "PBEsol": 2.1, "r²SCAN+rVV10": 2.12, "RPBE": 1.91}, {"member": "5 atoms", "note": "Its own record lists doubts.", "PBEsol": 2.0, "r²SCAN+rVV10": 2.08, "RPBE": 1.95}, {"member": "6 atoms", "note": "Its own record lists doubts.", "PBEsol": 1.0, "r²SCAN+rVV10": 1.07, "RPBE": 0.92}], "agreement": {"margin": 0.05, "all methods": {"on_each_member's_sign": {"agree": 3, "disagree": 0}, "on_each_pair's_order": {"agree": 2, "disagree": 0, "too_close_to_tell": 1}}, "r²SCAN+rVV10 against PBEsol": {"on_each_member's_sign": {"agree": 3, "disagree": 0}, "on_each_pair's_order": {"agree": 2, "disagree": 0, "too_close_to_tell": 1}, "mean_difference": 0.0567, "mean_absolute_difference_as_percent_of_the_mean_size": 3.3, "mean_absolute_difference_in_changes_between_members_as_percent_of_their_mean_size": 5.5}, "RPBE against PBEsol": {"on_each_member's_sign": {"agree": 3, "disagree": 0}, "on_each_pair's_order": {"agree": 2, "disagree": 0, "too_close_to_tell": 1}, "mean_difference": -0.107, "mean_absolute_difference_as_percent_of_the_mean_size": 6.3, "mean_absolute_difference_in_changes_between_members_as_percent_of_their_mean_size": 12.7}}}]}